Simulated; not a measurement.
{"property": "nucleation of a metal on a surface: a small cluster, flat against heaped", "metal": "Ag", "atoms": 6, "substrate": "Cu(100)", "series": ["Ag clusters on Cu(100), by the number of atoms", "Clusters of 6 atoms on Cu(100), by the metal", "Clusters of 6 Ag atoms, by the substrate"], "slab": "The slab was cut from the bulk crystal, and its lowest 32 atoms are held. Its cell has 80 atoms.", "method": "Plane-wave PAW DFT, with a dipole correction, a 3×3 k-mesh and 0.15 eV of Gaussian smearing, from which the energies are extrapolated to none. r²SCAN+rVV10 (cutoff 450 eV) chose the structures. RPBE (420 eV) and PBEsol (420 eV) relaxed those again wherever they give a value, with no wider search. Each of these has its own lattice constant. In the DFT code each final energy had a search for lower electronic states with collinear spins, which doesn't try every magnetic order. There is no spin–orbit, zero-point or thermal term, and no vibrations were calculated. The free atom is in each method's lowest state, which needn't be the real atom's.", "search": "The learned potentials PET-MAD-S v1.6.0 and PET-OMat-S v1.0.0 (with D3) relaxed 200 random, grown and altered starts, and any that split or came within 4.3 Å of its periodic image was dropped. r²SCAN+rVV10 at 450 eV on a 2×2 k-mesh shifted off Γ began to relax 19 of their low structures, and went on with 6, of which 3 had the full settings. A potential also chose some of the relaxations' steps, but every structure here ends on DFT's own forces (at most 0.06 eV/Å, or 0.08 in the other relaxed methods).", "definitions": "A cluster is heaped if an atom sits on top of others, or stands over 1.2 Å above one and clearly further from the slab, so an upright one counts. Any other is called flat, and can be tilted, puckered or even three-dimensional. Either may be a saddle. One under which a bond of the slab has parted counts apart, as reacted. Reactions, alloying and defects weren't searched for. But for their difference, the energies are of the lower of flat and heaped, and a positive binding is a gain.", "known_errors": "This method missed our own marks against measurements. In r²SCAN+rVV10, dimers' binding on metals had a median error of 47% (0.09 eV; always guessing the measured median gives 34%), too strong in 6 of 14, with the right sign in 10 of 11 changes over 0.1 eV. Lone atoms' binding, nearly all on metals, had a median error of 26% (0.53 eV; always guessing the measured median gives 15%), too strong in 21 of 26, with the right sign in 48 of 62 changes over 0.1 eV. Whether the flat cluster of six is the lower gave the observed wetting in 50 of 59 pairs, and wrongly said 'wets' in 9 and 'does not wet' in 0, while guessing that metals alone are wetted gets 50. No nitride, silica or passivated face was among these. A search of twice the effort from another seed, on 25 random pairs of this sort, ended over 0.1 eV lower for 8 of 129 structures and as much higher for 1 (by at most 1.2 eV, or 11% of that one's binding against free atoms). It found 6 forms that the first hadn't, and missed 3. With a denser mesh (and a metal one layer thicker) or a wider sheet, the binding per atom of 12 clusters of four against free atoms moved by at most 0.09 eV (2%). Heaped less flat moved by at most 0.11 eV (10% of its mean size), but for one case whose new search missed the lowest heap, by 2.0 eV.", "doubts": ["Some of these results are doubtful; see the notes after them."], "energies_eV": {"heaped less flat, for the whole cluster (positive if flat is lower)": {"r²SCAN+rVV10": 0.74, "RPBE": 0.47, "PBEsol": 0.69}, "binding per atom, against lone adatoms": {"r²SCAN+rVV10": 0.23, "RPBE": 0.13, "PBEsol": 0.23}, "binding of the last atom, against a lone adatom": {"r²SCAN+rVV10": 0.33, "RPBE": 0.16, "PBEsol": 0.33}, "energy per atom over the bulk metal": {"r²SCAN+rVV10": 0.11, "RPBE": -0.01, "PBEsol": 0.09}, "binding per atom, against free atoms": {"r²SCAN+rVV10": 3.07, "RPBE": 2.02, "PBEsol": 3.0}, "binding against two clusters, of 4 and 2 atoms": {"r²SCAN+rVV10": 0.34, "RPBE": 0.14, "PBEsol": 0.33}, "binding against two clusters, of 3 and 3 atoms": {"r²SCAN+rVV10": 0.37, "RPBE": 0.1, "PBEsol": 0.35}}, "agreement_on_the_sign": {"heaped less flat, for the whole cluster (positive if flat is lower)": "all 3 methods agree", "binding per atom, against lone adatoms": "all 3 methods agree"}, "structures_in_r²SCAN+rVV10": {"surface_cell_ang": [[10.07, 0.0], [0.0, 10.07]], "flat": {"shape": "planar", "raised_atoms": 0, "distances_between_neighbours_ang": [2.74, 2.74, 2.74, 2.74, 2.78, 2.78, 2.81], "each_atom's_nearest_in_the_slab_ang": ["Cu 2.62, Cu 2.62, Cu 2.69, Cu 2.69", "Cu 2.62, Cu 2.62, Cu 2.69, Cu 2.69", "Cu 2.54, Cu 2.62, Cu 2.67, Cu 2.71", "Cu 2.54, Cu 2.62, Cu 2.67, Cu 2.71", "Cu 2.54, Cu 2.62, Cu 2.68, Cu 2.71", "Cu 2.54, Cu 2.62, Cu 2.67, Cu 2.71"], "heights_over_the_clean_slab's_highest_atom_but_H_ang": [2.02, 2.02, 1.96, 1.96, 1.96, 1.96], "largest_move_of_a_slab_atom_but_H_ang": 0.14, "bader_charge_e": -0.38, "atoms'_Hirshfeld_moments_muB": [0.0, 0.0, 0.0, 0.0, 0.0, 0.0], "moment_of_the_cell_muB": 0.0, "work_function_eV": 4.08, "binding_within_the_cluster_lifted_off_and_frozen_eV": 7.86, "binding_of_that_frozen_cluster_to_the_slab_eV": 10.54, "distance_to_its_periodic_image_ang": 4.6, "atoms_from_its_middle_ang": ["Ag 0.00 1.40 0.04", "Ag 0.00 -1.40 0.04", "Ag -2.74 1.39 -0.02", "Ag -2.74 -1.39 -0.02", "Ag 2.74 1.39 -0.02", "Ag 2.74 -1.39 -0.02"], "nearest_slab_atoms_ang": ["Cu -3.81 -2.55 -2.01", "Cu 3.81 -2.55 -2.01", "Cu 3.81 2.55 -2.01", "Cu -3.81 2.56 -2.01", "Cu -3.82 0.00 -1.96", "Cu 3.82 0.00 -1.96", "Cu 1.29 2.57 -1.93", "Cu 1.29 -2.57 -1.93", "Cu -1.29 2.57 -1.93", "Cu -1.29 -2.57 -1.93", "Cu 1.30 0.00 -1.85", "Cu -1.30 0.00 -1.85"]}, "heaped": {"shape": "three-dimensional", "raised_atoms": 1, "distances_between_neighbours_ang": [2.71, 2.74, 2.74, 2.75, 2.77, 2.78, 2.81, 2.82, 2.82], "each_atom's_nearest_in_the_slab_ang": ["Cu 2.57, Cu 2.61, Cu 2.68, Cu 2.73", "Cu 2.59, Cu 2.62, Cu 2.74, Cu 2.78", "Cu 2.55, Cu 2.58, Cu 2.62, Cu 2.71", "Cu 2.53, Cu 2.63, Cu 2.69, Cu 2.75", "Cu 2.54, Cu 2.63, Cu 2.65, Cu 2.71", "Cu 3.81"], "heights_over_the_clean_slab's_highest_atom_but_H_ang": [1.98, 2.02, 1.93, 1.97, 1.95, 3.9], "largest_move_of_a_slab_atom_but_H_ang": 0.1, "bader_charge_e": -0.27, "atoms'_Hirshfeld_moments_muB": [0.0, 0.0, 0.0, 0.0, 0.0, 0.0], "moment_of_the_cell_muB": 0.0, "work_function_eV": 4.02, "binding_within_the_cluster_lifted_off_and_frozen_eV": 8.13, "binding_of_that_frozen_cluster_to_the_slab_eV": 9.53, "distance_to_its_periodic_image_ang": 4.6, "atoms_from_its_middle_ang": ["Ag -0.81 1.56 -0.31", "Ag -0.65 -1.26 -0.27", "Ag -3.34 -0.99 -0.36", "Ag 2.10 -1.18 -0.32", "Ag 2.01 1.63 -0.34", "Ag 0.69 0.23 1.61"], "nearest_slab_atoms_ang": ["Cu 3.17 -2.33 -2.31", "Cu 3.16 2.77 -2.30", "Cu -4.45 0.25 -2.30", "Cu -1.94 2.76 -2.29", "Cu -4.45 -2.31 -2.28", "Cu -1.93 -2.35 -2.23", "Cu -1.95 0.21 -2.24", "Cu 0.65 -2.36 -2.26", "Cu 3.19 0.22 -2.26", "Cu 0.60 2.78 -2.24", "Cu 0.64 0.21 -2.20"]}}, "lone_adatom": {"binding_against_the_free_atom_eV": {"r²SCAN+rVV10": 2.84, "RPBE": 1.89, "PBEsol": 2.76}, "in_r²SCAN+rVV10": {"each_atom's_nearest_in_the_slab_ang": ["Cu 2.57, Cu 2.57, Cu 2.58, Cu 2.58"], "heights_over_the_clean_slab's_highest_atom_but_H_ang": [1.86], "largest_move_of_a_slab_atom_but_H_ang": 0.03, "bader_charge_e": -0.05, "atoms'_Hirshfeld_moments_muB": [0.0], "moment_of_the_cell_muB": 0.0, "work_function_eV": 4.33}}, "free_atom's_unpaired_electrons": {"r²SCAN+rVV10": 1.0, "RPBE": 1.0, "PBEsol": 1.0}, "bulk_metal_cohesive_energy_eV": {"r²SCAN+rVV10": 3.17, "RPBE": 2.02, "PBEsol": 3.09}, "clean_slab_in_r²SCAN+rVV10": {"work_function_eV": 4.6}, "other_runs": "Those of the lone adatom, the clean slab and the other references are in this pair's record of two atoms, and each smaller cluster's in its own.", "notes_on_the_results": {"doubts": ["With 5 and 6 Ag a learned potential gave a lower structure that came too near its periodic image, such as an endless chain, so a larger cell may hold a lower and longer shape."]}, "run_times": ["search for a cluster's structures on the learned potential PET-MAD-S v1.6.0 (86 atoms): 628 s on 8 vCPUs (AMD EPYC).", "search for a cluster's structures on the learned potential PET-OMat-S v1.0.0 (86 atoms): 363 s on 8 vCPUs (AMD EPYC).", "r²SCAN+rVV10 points of a first look at a cluster (first steps chosen on PET-MAD-S v1.6.0, corrected to them), in the DFT code, 10 runs (86 atoms): 80 to 207 s each on 8 vCPUs (AMD EPYC 9755, Intel Xeon).", "r²SCAN+rVV10 points of a first look at a cluster (first steps chosen on PET-OMat-S v1.0.0, corrected to them), in the DFT code, 9 runs (86 atoms): 117 to 253 s each on 8 vCPUs (AMD EPYC 9755, Intel Xeon).", "r²SCAN+rVV10 points that relax a cluster (first steps chosen on PET-OMat-S v1.0.0, corrected to them), in the DFT code (86 atoms): 131 s on 8 vCPUs (Intel Xeon).", "r²SCAN+rVV10 points that relax a cluster, with the search for lower states (first steps chosen on PET-OMat-S v1.0.0, corrected to them), in the DFT code, 2 runs (86 atoms): 924 to 977 s each on 16 vCPUs (Intel Xeon, Intel Xeon 6975P-C).", "r²SCAN+rVV10 points that relax a cluster, with the search for lower states (first steps chosen on PET-MAD-S v1.6.0, corrected to them), in the DFT code (86 atoms): 1,751 s on 16 vCPUs (Intel Xeon).", "RPBE points that relax a cluster, with the search for lower states (first steps chosen on PET-OMat-S v1.0.0, corrected to them), in the DFT code, 2 runs (86 atoms): 294 to 466 s each on 16 vCPUs (AMD EPYC).", "PBEsol points that relax a cluster, with the search for lower states (first steps chosen on PET-OMat-S v1.0.0, corrected to them), in the DFT code, 2 runs (86 atoms): 292 to 337 s each on 16 vCPUs (AMD EPYC, Intel Xeon).", "r²SCAN+rVV10 single points of a cluster lifted off its slab, with the search for lower states, in the DFT code, 2 runs (6 atoms): 73 to 173 s each on 8 vCPUs (Intel Xeon)."]}